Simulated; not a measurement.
{"material": "P6/mmm ThNi₂(10-10) on F-43m NbFeSb(110)", "family": "metals on semiconductors and insulators", "design": {"substrate": "NbFeSb", "film": "ThNi2", "fit": 1}, "method": "One abrupt interface between two stoichiometric slabs in vacuum, at 0 K, with the film strained to the substrate. Indices are on the axes of each space group's standard setting. Each crystal was relaxed beforehand in r²SCAN+rVV10 in VASP. The learned potential PET-MAD ranked its faces and endings, and with D3 chose the arrangement, and but for magnetic metals and some other magnets set the film's thinning and inner displacements and each slab's far face, which DFT holds as they are. r²SCAN+rVV10 in our DFT code (PAW, 480 eV, dipole correction) relaxed up to 6 Å on each side of the interface, and the same atoms of each slab alone, for up to three pairs of endings. The values are those of the pair with the highest work of separation less the cost of its two cuts, which is the potential's less what the bare slabs gain in DFT. Band edges are those of the unstrained bulk crystals in HSE06, plus any spin–orbit shift from r²SCAN in VASP, lined up by the atoms' potentials in each slab's middle, and followed to the interface along any field there.", "check_against_measurements": {"summary": "The barriers were compared with published measurements on 249 pairs, whatever face was measured and with a pair's two barriers related by its measured gap, and were 0.45 eV off for electrons and 0.53 for holes (root mean square), with the largest misses on wide gaps. Their differences between two substrates under one metal beat predicting none, though for electrons only narrowly without the gaps of over 5 eV, but those between two metals on one substrate didn't: they were 0.44 eV off against 0.38, though 70% of those measured at 0.2 eV or more had the right sign. The works were compared with those of 62 pairs, mostly from liquid drops on ceramics or glass and then raised by 28% (the median by which the solid metals' calculated surface energies exceed their liquids' measured surface tensions), and were 0.76 J/m² too high on average, most of all on nitrides, SiC and diamond, and their differences were worse than predicting none (1.04 against 0.54 J/m²). The dipole is unchecked. Where two metals' barriers were calculated to differ by 0.65 eV or more, the measured difference was typically a third of that, so a ranking of metals is the calculation's, and may not hold in real contacts. The 25 electron barriers that were calculated at 0.6 eV or less, with 1.5 eV or more for holes, were 0.5 eV too low on average. About a fifth of the library was added after this comparison: most of its magnets, ordered alloys and semimetals, every crystal of over 24 atoms, and those with Pr, Nd or a noble gas. Eleven electron barriers with those metals, seven of them Cr's, were then 0.77 eV off, or 0.43 without Cr on BN, which was 2.2 eV too low. Three more were stopped unfinished.", "properties": {"electron barrier": {"bar": "missed, with an error in a change of substrate of 0.63 eV, against a bar of 0.40 and 1.31 for predicting no change", "least_change_taken_as_resolved": "0.65 eV"}, "hole barrier": {"bar": "missed, with an error in a change of substrate of 0.80 eV, against a bar of 0.40 and 1.71 for predicting no change", "least_change_taken_as_resolved": "0.8 eV"}}, "failed": {"a barrier's change between two metals on one substrate": "an error of 0.44 eV, against a bar of 0.40 and 0.38 for predicting no change", "work of separation": "an error in a change of 1.04 J/m², against a bar of 0.45 and 0.54 for predicting no change"}}, "known_limit": "Against measurements of liquid metals on crystals with a gap, this method's works of separation did worse than predicting no change. They are those of ideal, clean faces, and can be many times the measured ones, above all on diamond, SiC and nitrides. Our DFT code often warns that a k-mesh, which is shifted off Γ, lacks the crystal's symmetry. For 107 bulk crystals with that warning, the HSE06 gaps were within 0.1 eV of VASP's. Its effect on the slabs is untested.", "warnings": ["Nothing tests how far the two crystals would react in time, or whether this interface could be grown. Other faces, endings or oxygen contents can give very different values."], "caution": "Some of these results are doubtful; see the notes after them.", "substrate": {"formula": "NbFeSb", "space_group": "F-43m", "lattice_lengths_A": [5.91, 5.91, 5.91], "face": "(110)", "cells_in_the_ending": 1, "outer_planes_before_relaxing": "NbFeSb, NbFeSb at 2.1 Å", "on_the_relaxed_bare_face": "each element's outermost atom lies at a depth of 0.0 Å for Sb, 0.3 Å for Nb and 0.3 Å for Fe", "hse06_gap_eV": 1.26, "r2scan_rvv10_gap_without_spin_orbit_coupling_eV": 0.75, "spin_orbit_coupling_included": true, "bare_ionisation_energy_eV": 4.71, "bare_electron_affinity_eV": 3.45}, "film": {"formula": "ThNi2", "space_group": "P6/mmm", "lattice_lengths_A": [4.066, 4.066, 3.759], "face": "(10-10)", "cells_in_the_ending": 1, "outer_planes_before_relaxing": "Ni, Ni at 1.2 Å, Th at 2.3 Å", "on_the_relaxed_bare_face": "each element's outermost atom lies at a depth of 0.0 Å for Ni and 1.7 Å for Th", "note": "The lattice lengths are the unstrained crystal's, and the bare levels the strained film's.", "bare_work_function_eV": 4.72}, "fit": "3 cells of ThNi₂(10-10) on 2 of NbFeSb(110), with [1-210] along [1-10], in 49.4 Å² and 102 atoms; the film is strained by +4.8% and +2.8% in the plane and −4.9% along its normal", "values": {"electron_barrier_eV": 0.54, "hole_barrier_eV": 0.71, "work_of_separation_J_per_m2": 3.88, "shortest_distance_across_A": 2.36, "interface_dipole_eV": 0.73}, "standard_errors": {}, "definitions": {"electron_barrier_eV": "The substrate's conduction edge less the Fermi level.", "hole_barrier_eV": "The Fermi level less the substrate's valence edge.", "work_of_separation_J_per_m2": "The energy to part the interface into two relaxed slabs, with the film still strained.", "shortest_distance_across_A": "The shortest distance between an atom of the substrate and one of the film.", "interface_dipole_eV": "How far joining raises the film's levels against the substrate's, from where a common vacuum level puts them."}, "search": ["the learned potential PET-MAD, with D3's dispersion, relaxed 30 placings of 3 pairs of endings, and has a work of separation of 3.81 J/m² for this one", "NbFeSb ends, before relaxing and in one cell of its face, in NbFeSb, NbFeSb at 2.1 Å", "ThNi₂ ends, before relaxing and in one cell of its face, in Ni, Ni at 1.2 Å, Th at 2.3 Å"], "other_endings": ["in the same DFT with ThNi₂ ending in Ni, Th at 1.2 Å, Ni at 2.3 Å, which ranks 0.68 J/m² behind: electron barrier 0.64 eV, hole barrier 0.61 eV, dipole −0.46 eV and work of separation 3.23 J/m², with a bare work function of 3.63 eV for ThNi₂ and Ni–Sb nearest across (its joined cell's furthest atom, of Ni, moved 2.11 Å; less sure, for a field in a slab, states deep in a bare slab's gap, a rearranged joined cell and a rearranged bare slab)", "in the same DFT with ThNi₂ ending in Th, Ni at 1.2 Å, Ni at 2.3 Å, which ranks 0.98 J/m² behind: electron barrier 0.51 eV, hole barrier 0.75 eV, dipole −0.95 eV and work of separation 2.92 J/m², with a bare work function of 3.01 eV for ThNi₂ and Th–Fe nearest across (its joined cell's furthest atom, of Ni, moved 0.99 Å; less sure, for a field in a slab and states deep in a bare slab's gap)"], "bonding": "shortest distance across 2.36 Å (Ni–Fe, the film's atom first); contacts within 1.17 times their covalent radii and 0.7 Å of both atoms' shortest: Ni–Fe 12.1 per nm² at 2.36–2.99 Å, Ni–Nb 16.2 per nm² at 2.47–3.21 Å, Ni–Sb 14.2 per nm² at 2.48–2.66 Å", "structure": {"cell_A": [[4.179, 0.0, 0.0], [0.0, 11.82, 0.0], [0.0, 0.0, 48.0]], "symbols": "Nb Fe Sb Nb Fe Sb Nb Fe Sb Nb Fe Sb Nb Fe Sb Nb Fe Sb Nb Fe Sb Nb Fe Sb Nb Fe Sb Nb Fe Sb Nb Fe Sb Nb Fe Sb Nb Fe Sb Nb Fe Sb Nb Fe Sb Nb Fe Sb Nb Fe Sb Nb Fe Sb Nb Fe Sb Nb Fe Sb Nb Fe Sb Nb Fe Sb Th Ni Ni Th Ni Ni Th Ni Ni Th Ni Ni Th Ni Ni Th Ni Ni Th Ni Ni Th Ni Ni Th Ni Ni Th Ni Ni Th Ni Ni Th Ni Ni", "substrate_atoms": 66, "positions_from_the_learned_potential_A": [[4.18, 0.05, 7.27], [2.09, 1.48, 7.33], [4.18, 3.04, 6.98], [2.09, 2.96, 9.17], [0.0, 4.49, 9.24], [2.09, 0.0, 9.31], [0.0, 0.02, 11.37], [2.09, 1.49, 11.38], [4.18, 2.97, 11.31], [2.09, 2.96, 13.43], [0.0, 4.43, 13.43], [2.09, 5.91, 13.43], [0.0, 0.0, 15.52], [2.09, 1.48, 15.52], [0.0, 2.96, 15.52], [2.09, 2.96, 17.61], [0.0, 4.43, 17.61], [2.09, 0.0, 17.61], [0.0, 0.0, 19.7], [2.09, 1.48, 19.7], [0.0, 2.96, 19.7], [2.09, 2.96, 21.79], [0.0, 4.43, 21.79], [2.09, 0.0, 21.79], [0.0, 0.0, 23.89], [2.09, 1.47, 23.87], [4.18, 2.95, 23.87], [2.09, 2.98, 25.95], [4.18, 4.45, 25.91], [2.09, 0.01, 26.0], [4.18, 0.09, 28.15], [2.09, 1.55, 28.0], [4.18, 2.96, 28.07], [4.18, 5.96, 7.27], [2.09, 7.39, 7.33], [4.18, 8.95, 6.98], [2.09, 8.87, 9.17], [0.0, 10.4, 9.24], [2.09, 5.91, 9.31], [0.0, 5.93, 11.37], [2.09, 7.4, 11.38], [4.18, 8.88, 11.31], [2.09, 8.87, 13.43], [0.0, 10.34, 13.43], [2.09, 11.82, 13.43], [0.0, 5.91, 15.52], [2.09, 7.39, 15.52], [0.0, 8.87, 15.52], [2.09, 8.87, 17.61], [0.0, 10.34, 17.61], [2.09, 5.91, 17.61], [0.0, 5.91, 19.7], [2.09, 7.39, 19.7], [0.0, 8.87, 19.7], [2.09, 8.87, 21.79], [0.0, 10.34, 21.79], [2.09, 5.91, 21.79], [0.0, 5.91, 23.88], [2.09, 7.4, 23.89], [4.18, 8.87, 23.87], [2.09, 8.86, 25.95], [0.0, 10.34, 25.94], [2.09, 5.9, 25.98], [4.18, 5.84, 28.09], [2.09, 7.17, 28.16], [4.18, 8.82, 27.94], [0.0, 2.01, 41.02], [2.1, 3.97, 40.37], [0.01, 3.99, 39.13], [2.1, 2.01, 37.91], [0.02, 3.98, 36.81], [2.11, 3.98, 35.79], [0.02, 2.01, 34.63], [2.12, 3.96, 33.49], [0.02, 4.01, 32.51], [2.09, 2.22, 31.07], [4.18, 4.33, 30.23], [2.09, 4.39, 28.88], [0.0, 5.95, 41.02], [2.1, 7.91, 40.37], [0.01, 7.93, 39.13], [2.1, 5.95, 37.91], [0.02, 7.92, 36.81], [2.11, 7.92, 35.79], [0.02, 5.95, 34.63], [2.11, 7.8, 33.55], [0.02, 7.88, 32.49], [2.09, 6.08, 31.19], [4.18, 7.72, 30.14], [2.09, 9.23, 29.31], [0.0, 9.89, 41.02], [2.1, 0.03, 40.37], [0.01, 0.05, 39.13], [2.1, 9.89, 37.91], [0.02, 0.04, 36.81], [2.11, 0.04, 35.79], [0.02, 9.89, 34.63], [2.1, 0.27, 33.4], [0.01, 0.25, 31.81], [2.1, 9.9, 31.81], [0.0, 10.34, 30.03], [2.08, 11.7, 29.77]], "relaxed_positions_A": [[4.18, 0.05, 7.27], [2.09, 1.48, 7.33], [4.18, 3.04, 6.98], [2.09, 2.96, 9.17], [0.0, 4.49, 9.24], [2.09, 0.0, 9.31], [0.0, 0.02, 11.37], [2.09, 1.49, 11.38], [4.18, 2.97, 11.31], [2.09, 2.96, 13.43], [0.0, 4.43, 13.43], [2.09, 5.91, 13.43], [0.0, 0.0, 15.52], [2.09, 1.48, 15.52], [0.0, 2.96, 15.52], [2.09, 2.96, 17.61], [0.0, 4.43, 17.61], [2.09, 0.0, 17.61], [0.0, 0.0, 19.7], [2.09, 1.48, 19.7], [0.0, 2.96, 19.7], [2.09, 2.96, 21.79], [0.0, 4.43, 21.79], [2.09, 0.0, 21.79], [0.0, 0.0, 23.88], [2.09, 1.47, 23.88], [4.18, 2.95, 23.88], [2.09, 2.97, 25.97], [4.18, 4.44, 25.96], [2.09, 0.0, 25.99], [4.18, 0.07, 28.13], [2.09, 1.53, 28.01], [4.18, 2.93, 28.09], [4.18, 5.96, 7.27], [2.09, 7.39, 7.33], [4.18, 8.95, 6.98], [2.09, 8.87, 9.17], [0.0, 10.4, 9.24], [2.09, 5.91, 9.31], [0.0, 5.93, 11.37], [2.09, 7.4, 11.38], [4.18, 8.88, 11.31], [2.09, 8.87, 13.43], [0.0, 10.34, 13.43], [2.09, 11.82, 13.43], [0.0, 5.91, 15.52], [2.09, 7.39, 15.52], [0.0, 8.87, 15.52], [2.09, 8.87, 17.61], [0.0, 10.34, 17.61], [2.09, 5.91, 17.61], [0.0, 5.91, 19.7], [2.09, 7.39, 19.7], [0.0, 8.87, 19.7], [2.09, 8.87, 21.79], [0.0, 10.34, 21.79], [2.09, 5.91, 21.79], [0.0, 5.9, 23.89], [2.09, 7.39, 23.9], [4.18, 8.86, 23.86], [2.09, 8.86, 25.94], [0.0, 10.33, 25.94], [2.09, 5.9, 25.98], [4.18, 5.84, 28.1], [2.09, 7.17, 28.21], [4.18, 8.83, 27.94], [-0.0, 2.03, 41.07], [2.1, 3.98, 40.43], [0.01, 4.0, 39.18], [2.09, 2.02, 37.97], [0.01, 3.99, 36.86], [2.1, 4.0, 35.84], [0.01, 2.03, 34.68], [2.1, 3.93, 33.55], [0.01, 4.01, 32.53], [2.1, 2.16, 31.14], [4.18, 4.28, 30.25], [2.09, 4.39, 28.85], [-0.0, 5.97, 41.07], [2.1, 7.92, 40.43], [0.01, 7.94, 39.18], [2.09, 5.96, 37.97], [0.01, 7.93, 36.86], [2.1, 7.94, 35.84], [0.01, 5.97, 34.68], [2.1, 7.87, 33.6], [0.01, 7.85, 32.52], [2.09, 6.06, 31.15], [4.18, 7.75, 30.16], [2.09, 9.22, 29.36], [-0.0, 9.91, 41.07], [2.1, 0.04, 40.43], [0.01, 0.06, 39.18], [2.09, 9.9, 37.97], [0.01, 0.05, 36.86], [2.1, 0.05, 35.84], [0.01, 9.91, 34.68], [2.1, 0.26, 33.47], [0.01, 0.2, 31.86], [2.1, 9.91, 31.81], [0.0, 10.33, 30.04], [2.09, 11.7, 29.79]], "largest_force_eV_per_A": 0.029}, "notes_on_the_results": {"warnings": ["The slab of NbFeSb carries a field, by which its levels are put 0.20 eV lower at the interface than in its middle. The values are less sure for that.", "Alone, the slab of NbFeSb has states deep in its gap, as a face that isn't fully reconstructed does. Its bare levels, the dipole and the work may therefore be far from a real surface's, and so may the line-up where the crystals hardly bond.", "The joined cell has rearranged, moving an atom of Ni in ThNi₂ by 1.6 Å, and another search could end elsewhere.", "Alone, the slab of ThNi₂ has rearranged, moving an atom of Ni by 1.5 Å, much as in the joined cell. Its bare levels are that slab's, and the work is measured against it."]}, "run_times": ["structure search with the learned potential PET-MAD and D3 (102 atoms): 176 s on 16 vCPUs (AMD EPYC).", "r²SCAN+rVV10 potentials and edges of a bulk crystal in our DFT code (3 atoms): 3 s on 16 vCPUs (AMD EPYC).", "HSE06 band edges of a bulk crystal in our DFT code (3 atoms): 11 s on 16 vCPUs (AMD EPYC).", "r²SCAN+rVV10 relaxation of a slab in our DFT code, 7 runs (36 to 102 atoms): 40 to 466 s each on 16 vCPUs (AMD EPYC).", "r²SCAN+rVV10 single point of a slab in our DFT code (102 atoms): 6,895 s on 16 vCPUs (AMD EPYC).", "r²SCAN+rVV10 single point of a slab in our DFT code, 5 runs (36 to 102 atoms): 57 to 565 s each on 16 vCPUs (AMD EPYC, Intel Xeon).", "r²SCAN+rVV10 single point of a slab in our DFT code (102 atoms): 315 s on 60 vCPUs (Intel Xeon)."]}